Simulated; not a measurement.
{"formula": "ScMn2Si2", "space_group": "Pbcm", "property": "magnetic ground state among collinear orders", "method": {"name": "r²SCAN", "program": "dft", "known_error": "On metals of V to Ni other than oxides and halides in our tests, it told rightly whether a magnet has a net moment or is an antiferromagnet in 82 of 96, made strong magnets' net moments 14% too large on average, and gave moments to 13 of 22 that have no magnetic order. Its competing phases and elements may have used any of our builds. Put on one zero, their energies agreed within 0.13 meV per atom in nine of ten, but about one magnetic run in fifty ended in another state."}, "notes": ["The moments are spins alone, and a site's is that within a sphere whose radius is about 0.4 of its atom's shortest bond.", "A label such as Mn1 counts that element's sites, in the structure's order.", "Plain r²SCAN's moments in the antiferromagnetic metals that we tested were about right where the measured ones are large, but 1 to 2 μB too high where those are about 2 μB or less. Plain r²SCAN also gives moments, small or large, to many metals that have no magnetic order.", "r²SCAN's large moments on Mn made several metals' volumes over 5% too large in our tests."], "caution": "Some of these results are doubtful; see the notes after them.", "values": {"magnetic_order": "antiferromagnetic", "kind_of_order_is_decided_in_this_method": true, "net_moment_μB_per_formula_unit": 0.0, "site_moments_μB": {"Sc": [0.04, -0.04], "Mn1": [3.13, -3.13, 3.0, -3.0], "Mn2": [2.42, -2.42, 2.27, -2.27], "Si2": [0.06, -0.06, 0.0]}, "list_of_orders": [{"order": "the ground state's order (spins opposed in half of the Mn1–Mn1 pairs at 2.55 Å, 1/4 of the Mn1–Mn2 pairs at 3.03 Å, half of the Mn2–Mn2 pairs at 3.09 Å and half of the Mn1–Mn1 pairs at 4.12 Å)", "energy_meV_per_magnetic_atom": -101}, {"order": "spins opposed in half of the Mn1–Mn1 pairs at 2.55 Å, 3/4 of the Mn1–Mn2 pairs at 3.03 Å, half of the Mn2–Mn2 pairs at 3.09 Å and none of the Mn1–Mn1 pairs at 4.12 Å", "energy_meV_per_magnetic_atom": -100}, {"order": "spins opposed in half of the Mn1–Mn1 pairs at 2.55 Å, 1/4 of the Mn1–Mn2 pairs at 3.03 Å, half of the Mn2–Mn2 pairs at 3.09 Å and all of the Mn1–Mn1 pairs at 4.12 Å", "energy_meV_per_magnetic_atom": -91}, {"order": "spins opposed in all of the Mn1–Mn1 pairs at 2.55 Å, half of the Mn1–Mn2 pairs at 3.03 Å, none of the Mn2–Mn2 pairs at 3.09 Å and none of the Mn1–Mn1 pairs at 4.12 Å", "energy_meV_per_magnetic_atom": -70}, {"order": "parallel spins", "energy_meV_per_magnetic_atom": 0}]}, "structure": {"cell": {"a": 7.613, "b": 7.332, "c": 5.14}, "sites": [["Sc", "4d", 0.2424, 0.1075, 0.25], ["Mn", "4c", 0.875, 0.25, 0], ["Mn", "4d", 0.3869, 0.4915, 0.25], ["Si", "4c", 0.5396, 0.25, 0], ["Si", "4d", 0.0834, 0.4489, 0.25]], "relaxed_in": "r²SCAN", "starting_structure": "a guess, made by putting other elements into another crystal's structure, and relaxing or resizing it with learned potentials"}, "ground_state": {"method": "r²SCAN", "program": "dft", "energy_above_hull_meV_per_atom": 50}, "notes_on_the_results": {"notes": ["By their coarse meshes of k-points, the list's energies can be several meV off.", "The crystal lies 50 meV per atom above another structure of this formula, one built by analogy with a form of LuMn₂Si₂, in space group I4/mmm.", "Spins are opposed in half of the Mn1–Mn1 pairs at 2.57 Å and in 1/4 of the Mn1–Mn2 pairs at 3.04 Å.", "This is the lowest state found from 64 collinear starts. The list's distances and energies, per Mn, are from rougher runs with fewer k-points, on one structure close to the final one. With the two compared states relaxed and with the full k-points, this state lies 79 meV per Mn below parallel spins. The list leaves out further states, from −84 up.", "In its magnetic order, a distortion strains the crystal by up to 0.7% and shifts atoms by up to 0.06 Å, which is averaged out in the structure that is given."]}}